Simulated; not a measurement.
{"formula": "InPo", "space_group": "P6_3/mmc", "property": "band gap", "method": {"name": "HSE06, without phonons or spin–orbit coupling, but for the values that name the coupling", "program": "dft", "known_error": "In our tests on 27 semiconductors to which it gave under 1 eV, HSE06 missed the measured gap by 0.2 eV on average."}, "notes": ["The change that spin–orbit coupling makes to the gap is from HSE06 made self-consistent with it.", "The gap with the coupling is the one to compare with measurement.", "In our tests on 16 gaps under 4 eV, HSE06 with the coupling was 0.2 eV narrower than measured on average, and it can be 1 eV narrower in an ionic crystal.", "The remaining notes are on the crystal's structure and ground state.", "Nearly all the compounds of Po from which the hull is built are copies of like elements' compounds, so a missing competing phase is likelier than usual."], "caution": "Some of these results are doubtful; see the notes after them.", "values": {"band_gap_eV": 0.12, "gap_type": "direct", "valence_top_at": "Γ", "conduction_bottom_at": "Γ", "least_direct_gap_eV": 0.12, "band_gap_with_spin_orbit_eV": 0.06, "gap_type_with_spin_orbit": "indirect", "least_direct_gap_with_spin_orbit_eV": 0.16}, "structure": {"cell": {"a": 4.42, "c": 18.029}, "sites": [["In", "4f", "1/3", "2/3", 0.1729], ["Po", "4f", "1/3", "2/3", 0.5925]], "relaxed_in": "r²SCAN+rVV10", "starting_structure": "a guess, made by putting other elements into another crystal's structure, with its cell estimated from like compounds, by learned potentials and a fit to DFT's volumes"}, "ground_state": {"method": "r²SCAN+rVV10", "program": "dft", "energy_above_hull_meV_per_atom": 0, "band_gap_eV": 0.0, "band_gap_with_spin_orbit_eV": 0.0, "magnetic_order": "none"}, "notes_on_the_results": {"notes": ["In so narrow a gap the coupling may have inverted the bands, which this calculation doesn't check.", "The remaining notes are on the crystal's structure and ground state.", "The ground state's bands, in r²SCAN+rVV10, touch or overlap only slightly, and that functional can close a real gap."]}, "run_times": {"this_property": ["HSE06 single point with band energies, 11 runs (8 atoms): from 23 s (25 k-points, bands at 3 k-points) to 1.8 min (72 k-points, bands at 3 k-points) on 16 vCPUs (Intel Xeon), summing to 10 min.", "HSE06+SOC single point with band energies, 5 runs (8 atoms, 50 k-points): from 5.4 min (bands at 3 k-points) to 23 min (bands at 14 k-points) on 32 vCPUs (Intel Xeon), summing to 63 min.", "Together these used 37 vCPU-hours."]}}